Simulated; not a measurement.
{"series": "Whole layers on Ir(110)", "what_changes": "the metal", "about": "These values are gathered from the members' own records, and the series may have further members that aren't given here. A pair of members is compared in the methods that have both. The methods disagree on it if two put it in opposite orders, each by more than any stated margin, and it's otherwise too close to tell if one is within that margin. Signs are counted likewise. A percentage is null where the mean size is within the margin. Agreement between methods doesn't show that they're right.", "quantities": [{"quantity": "layer 1's energy per atom over the bulk metal, in eV", "methods_and_checks": ["Slab DFT in our DFT code, on pseudomorphic layers in the face's smallest cell, whose stacking r²SCAN+rVV10 chose and each method relaxed (VASP's values are single points). A negative first layer wets. This method missed our own mark against measurements. In r²SCAN+rVV10 the first layer's sign gave the observed growth in 29 of 35 pairs, and wrongly said 'wets' in 1 and 'does not wet' in 5, while guessing that metals alone are wetted gets 29. Most of the latter misses are cobalt's. Real growth needn't be in equilibrium, and no nitride or carbide was among those pairs. On twelve of their own faces, metals' layers, which should be zero, were within 0.04 eV of it (about 1% of their cohesive energies). The smallest cell can hold a layer that isn't stable. "], "members": [{"member": "Ag", "r²SCAN+rVV10": -0.61, "PBEsol": -0.62, "rev-vdW-DF2": -0.6, "RPBE": -0.54}, {"member": "Al", "r²SCAN+rVV10": -2.33, "PBEsol": -2.2, "rev-vdW-DF2": -2.17, "RPBE": -1.97}, {"member": "Au", "r²SCAN+rVV10": -0.63, "PBEsol": -0.66, "rev-vdW-DF2": -0.63, "RPBE": -0.6}, {"member": "Co", "note": "Its own record lists doubts.", "r²SCAN+rVV10": -0.54, "PBEsol": -0.28, "rev-vdW-DF2": -0.28, "RPBE": -0.3}, {"member": "Cu", "r²SCAN+rVV10": -0.64, "PBEsol": -0.63, "rev-vdW-DF2": -0.62, "RPBE": -0.57}, {"member": "Fe", "r²SCAN+rVV10": -0.82, "PBEsol": -0.5, "rev-vdW-DF2": -0.5, "RPBE": -0.54}, {"member": "Mo", "r²SCAN+rVV10": -0.45, "PBEsol": -0.4, "rev-vdW-DF2": -0.38, "RPBE": -0.31}, {"member": "Nb", "note": "Its own record lists doubts.", "r²SCAN+rVV10": -1.29, "PBEsol": -1.1, "rev-vdW-DF2": -1.06, "RPBE": -0.98}, {"member": "Ni", "note": "Its own record lists doubts.", "r²SCAN+rVV10": -0.47, "PBEsol": -0.41, "rev-vdW-DF2": -0.41, "RPBE": -0.39}, {"member": "Os", "r²SCAN+rVV10": 0.42, "PBEsol": 0.44, "rev-vdW-DF2": 0.43, "RPBE": 0.45}, {"member": "Pd", "note": "Its own record lists doubts.", "r²SCAN+rVV10": -0.63, "PBEsol": -0.66, "rev-vdW-DF2": -0.63, "RPBE": -0.61}, {"member": "Pt", "note": "Its own record lists doubts.", "r²SCAN+rVV10": -0.55, "PBEsol": -0.55, "rev-vdW-DF2": -0.53, "RPBE": -0.53}, {"member": "Re", "r²SCAN+rVV10": 0.01, "PBEsol": 0.07, "rev-vdW-DF2": 0.07, "RPBE": 0.12}, {"member": "Rh", "r²SCAN+rVV10": -0.38, "PBEsol": -0.35, "rev-vdW-DF2": -0.33, "RPBE": -0.35}, {"member": "Ru", "r²SCAN+rVV10": -0.05, "PBEsol": 0.03, "rev-vdW-DF2": 0.04, "RPBE": 0.03}, {"member": "Ta", "r²SCAN+rVV10": -1.13, "PBEsol": -0.97, "rev-vdW-DF2": -0.95, "RPBE": -0.85}, {"member": "Ti", "r²SCAN+rVV10": -2.08, "PBEsol": -1.92, "rev-vdW-DF2": -1.88, "RPBE": -1.71}, {"member": "V", "note": "Its own record lists doubts.", "r²SCAN+rVV10": -1.4, "PBEsol": -1.11, "rev-vdW-DF2": -1.09, "RPBE": -1.05}, {"member": "W", "r²SCAN+rVV10": -0.11, "PBEsol": -0.11, "rev-vdW-DF2": -0.11, "RPBE": -0.02}, {"member": "Zn", "r²SCAN+rVV10": -1.57, "PBEsol": -1.5, "rev-vdW-DF2": -1.46, "RPBE": -1.34}], "agreement": {"margin": 0.04, "PBEsol against r²SCAN+rVV10": {"on_each_member's_sign": {"agree": 18, "disagree": 0, "too_close_to_tell": 2}, "on_each_pair's_order": {"agree": 172, "disagree": 8, "too_close_to_tell": 10}, "mean_difference": 0.091, "mean_absolute_difference_as_percent_of_the_mean_size": 12.2, "mean_absolute_difference_in_changes_between_members_as_percent_of_their_mean_size": 15.5}, "rev-vdW-DF2 against r²SCAN+rVV10": {"on_each_member's_sign": {"agree": 18, "disagree": 0, "too_close_to_tell": 2}, "on_each_pair's_order": {"agree": 172, "disagree": 7, "too_close_to_tell": 11}, "mean_difference": 0.108, "mean_absolute_difference_as_percent_of_the_mean_size": 13.4, "mean_absolute_difference_in_changes_between_members_as_percent_of_their_mean_size": 15.7}, "RPBE against r²SCAN+rVV10": {"on_each_member's_sign": {"agree": 17, "disagree": 0, "too_close_to_tell": 3}, "on_each_pair's_order": {"agree": 170, "disagree": 4, "too_close_to_tell": 16}, "mean_difference": 0.16, "mean_absolute_difference_as_percent_of_the_mean_size": 19.8, "mean_absolute_difference_in_changes_between_members_as_percent_of_their_mean_size": 18.8}}}, {"quantity": "layer 2's energy per atom over the bulk metal, in eV", "methods_and_checks": ["Slab DFT in our DFT code, on pseudomorphic layers in the face's smallest cell, whose stacking r²SCAN+rVV10 chose and each method relaxed (VASP's values are single points). A negative first layer wets. This method missed our own mark against measurements. In r²SCAN+rVV10 the first layer's sign gave the observed growth in 29 of 35 pairs, and wrongly said 'wets' in 1 and 'does not wet' in 5, while guessing that metals alone are wetted gets 29. Most of the latter misses are cobalt's. Real growth needn't be in equilibrium, and no nitride or carbide was among those pairs. On twelve of their own faces, metals' layers, which should be zero, were within 0.04 eV of it (about 1% of their cohesive energies). The smallest cell can hold a layer that isn't stable. "], "members": [{"member": "Ag", "r²SCAN+rVV10": -0.04, "PBEsol": -0.03, "rev-vdW-DF2": -0.03, "RPBE": 0.02}, {"member": "Al", "r²SCAN+rVV10": -0.21, "PBEsol": -0.18, "rev-vdW-DF2": -0.21, "RPBE": -0.16}, {"member": "Au", "r²SCAN+rVV10": -0.02, "PBEsol": -0.02, "rev-vdW-DF2": -0.02, "RPBE": 0.0}, {"member": "Co", "note": "Its own record lists doubts.", "r²SCAN+rVV10": 0.33, "PBEsol": 0.37, "rev-vdW-DF2": 0.32, "RPBE": 0.28}, {"member": "Cu", "r²SCAN+rVV10": -0.02, "PBEsol": 0.0, "rev-vdW-DF2": -0.05, "RPBE": -0.06}, {"member": "Fe", "r²SCAN+rVV10": 0.28, "PBEsol": 0.39, "rev-vdW-DF2": 0.33, "RPBE": 0.27}, {"member": "Mo", "r²SCAN+rVV10": 0.44, "PBEsol": 0.37, "rev-vdW-DF2": 0.36, "RPBE": 0.39}, {"member": "Nb", "note": "Its own record lists doubts.", "r²SCAN+rVV10": 0.38, "PBEsol": 0.31, "rev-vdW-DF2": 0.29, "RPBE": 0.33}, {"member": "Ni", "note": "Its own record lists doubts.", "r²SCAN+rVV10": 0.25, "PBEsol": 0.22, "rev-vdW-DF2": 0.17, "RPBE": 0.14}, {"member": "Os", "r²SCAN+rVV10": 0.06, "PBEsol": 0.05, "rev-vdW-DF2": 0.06, "RPBE": 0.06}, {"member": "Pd", "note": "Its own record lists doubts.", "r²SCAN+rVV10": -0.17, "PBEsol": -0.16, "rev-vdW-DF2": -0.16, "RPBE": -0.14}, {"member": "Pt", "note": "Its own record lists doubts.", "r²SCAN+rVV10": -0.12, "PBEsol": -0.11, "rev-vdW-DF2": -0.1, "RPBE": -0.1}, {"member": "Re", "r²SCAN+rVV10": 0.16, "PBEsol": 0.13, "rev-vdW-DF2": 0.13, "RPBE": 0.15}, {"member": "Rh", "r²SCAN+rVV10": -0.02, "PBEsol": 0.0, "rev-vdW-DF2": -0.01, "RPBE": -0.01}, {"member": "Ru", "r²SCAN+rVV10": 0.13, "PBEsol": 0.1, "rev-vdW-DF2": 0.1, "RPBE": 0.1}, {"member": "Ta", "r²SCAN+rVV10": 0.45, "PBEsol": 0.35, "rev-vdW-DF2": 0.33, "RPBE": 0.39}, {"member": "Ti", "r²SCAN+rVV10": 0.38, "PBEsol": 0.3, "rev-vdW-DF2": 0.29, "RPBE": 0.36}, {"member": "V", "note": "Its own record lists doubts.", "r²SCAN+rVV10": 0.38, "PBEsol": 0.35, "rev-vdW-DF2": 0.34, "RPBE": 0.36}, {"member": "W", "r²SCAN+rVV10": 0.59, "PBEsol": 0.49, "rev-vdW-DF2": 0.48, "RPBE": 0.53}, {"member": "Zn", "r²SCAN+rVV10": 0.08, "PBEsol": 0.09, "rev-vdW-DF2": 0.04, "RPBE": 0.08}], "agreement": {"margin": 0.04, "PBEsol against r²SCAN+rVV10": {"on_each_member's_sign": {"agree": 16, "disagree": 0, "too_close_to_tell": 4}, "on_each_pair's_order": {"agree": 160, "disagree": 4, "too_close_to_tell": 26}, "mean_difference": -0.0145, "mean_absolute_difference_as_percent_of_the_mean_size": 18.0, "mean_absolute_difference_in_changes_between_members_as_percent_of_their_mean_size": 21.6}, "rev-vdW-DF2 against r²SCAN+rVV10": {"on_each_member's_sign": {"agree": 15, "disagree": 0, "too_close_to_tell": 5}, "on_each_pair's_order": {"agree": 159, "disagree": 0, "too_close_to_tell": 31}, "mean_difference": -0.0325, "mean_absolute_difference_as_percent_of_the_mean_size": 18.8, "mean_absolute_difference_in_changes_between_members_as_percent_of_their_mean_size": 20.3}, "RPBE against r²SCAN+rVV10": {"on_each_member's_sign": {"agree": 16, "disagree": 0, "too_close_to_tell": 4}, "on_each_pair's_order": {"agree": 164, "disagree": 0, "too_close_to_tell": 26}, "mean_difference": -0.016, "mean_absolute_difference_as_percent_of_the_mean_size": 15.5, "mean_absolute_difference_in_changes_between_members_as_percent_of_their_mean_size": 17.7}}}, {"quantity": "the first layer buried under the substrate's top one, over lying on it, in eV per atom", "methods_and_checks": ["Slab DFT in our DFT code, on pseudomorphic layers in the face's smallest cell, whose stacking r²SCAN+rVV10 chose and each method relaxed (VASP's values are single points). A negative first layer wets. This method missed our own mark against measurements. In r²SCAN+rVV10 the first layer's sign gave the observed growth in 29 of 35 pairs, and wrongly said 'wets' in 1 and 'does not wet' in 5, while guessing that metals alone are wetted gets 29. Most of the latter misses are cobalt's. Real growth needn't be in equilibrium, and no nitride or carbide was among those pairs. On twelve of their own faces, metals' layers, which should be zero, were within 0.04 eV of it (about 1% of their cohesive energies). The smallest cell can hold a layer that isn't stable. "], "members": [{"member": "Ag", "r²SCAN+rVV10": 1.98, "PBEsol": 1.94, "rev-vdW-DF2": 1.89, "RPBE": 1.93}, {"member": "Al", "r²SCAN+rVV10": 0.66, "PBEsol": 0.66, "rev-vdW-DF2": 0.58, "RPBE": 0.42}, {"member": "Au", "r²SCAN+rVV10": 1.83, "PBEsol": 1.79, "rev-vdW-DF2": 1.76, "RPBE": 1.78}, {"member": "Co", "note": "Its own record lists doubts.", "r²SCAN+rVV10": 0.61, "PBEsol": 0.52, "rev-vdW-DF2": 0.47, "RPBE": 0.44}, {"member": "Cu", "r²SCAN+rVV10": 1.0, "PBEsol": 1.06, "rev-vdW-DF2": 1.0, "RPBE": 0.94}, {"member": "Fe", "r²SCAN+rVV10": 0.55, "PBEsol": 0.48, "rev-vdW-DF2": 0.42, "RPBE": 0.39}, {"member": "Mo", "r²SCAN+rVV10": -0.41, "PBEsol": -0.44, "rev-vdW-DF2": -0.47, "RPBE": -0.48}, {"member": "Nb", "note": "Its own record lists doubts.", "r²SCAN+rVV10": -0.35, "PBEsol": -0.39, "rev-vdW-DF2": -0.49, "RPBE": -0.51}, {"member": "Ni", "note": "Its own record lists doubts.", "r²SCAN+rVV10": 0.64, "PBEsol": 0.69, "rev-vdW-DF2": 0.64, "RPBE": 0.59}, {"member": "Os", "r²SCAN+rVV10": -0.39, "PBEsol": -0.41, "rev-vdW-DF2": -0.39, "RPBE": -0.4}, {"member": "Pd", "note": "Its own record lists doubts.", "r²SCAN+rVV10": 1.12, "PBEsol": 1.09, "rev-vdW-DF2": 1.05, "RPBE": 1.09}, {"member": "Pt", "note": "Its own record lists doubts.", "r²SCAN+rVV10": 0.79, "PBEsol": 0.77, "rev-vdW-DF2": 0.75, "RPBE": 0.76}, {"member": "Re", "r²SCAN+rVV10": -0.57, "PBEsol": -0.6, "rev-vdW-DF2": -0.58, "RPBE": -0.6}, {"member": "Rh", "r²SCAN+rVV10": 0.4, "PBEsol": 0.39, "rev-vdW-DF2": 0.36, "RPBE": 0.39}, {"member": "Ru", "r²SCAN+rVV10": -0.01, "PBEsol": -0.07, "rev-vdW-DF2": -0.09, "RPBE": -0.07}, {"member": "Ta", "r²SCAN+rVV10": -0.65, "PBEsol": -0.64, "rev-vdW-DF2": -0.72, "RPBE": -0.75}, {"member": "Ti", "r²SCAN+rVV10": -0.23, "PBEsol": -0.21, "rev-vdW-DF2": -0.31, "RPBE": -0.36}, {"member": "V", "note": "Its own record lists doubts.", "r²SCAN+rVV10": -0.04, "PBEsol": -0.18, "rev-vdW-DF2": -0.24, "RPBE": -0.24}, {"member": "W", "r²SCAN+rVV10": -0.72, "PBEsol": -0.7, "rev-vdW-DF2": -0.71, "RPBE": -0.75}, {"member": "Zn", "r²SCAN+rVV10": 1.19, "PBEsol": 1.25, "rev-vdW-DF2": 1.17, "RPBE": 1.08}], "agreement": {"margin": 0.04, "PBEsol against r²SCAN+rVV10": {"on_each_member's_sign": {"agree": 18, "disagree": 0, "too_close_to_tell": 2}, "on_each_pair's_order": {"agree": 181, "disagree": 0, "too_close_to_tell": 9}, "mean_difference": -0.02, "mean_absolute_difference_as_percent_of_the_mean_size": 5.9, "mean_absolute_difference_in_changes_between_members_as_percent_of_their_mean_size": 6.1}, "rev-vdW-DF2 against r²SCAN+rVV10": {"on_each_member's_sign": {"agree": 18, "disagree": 0, "too_close_to_tell": 2}, "on_each_pair's_order": {"agree": 183, "disagree": 0, "too_close_to_tell": 7}, "mean_difference": -0.0655, "mean_absolute_difference_as_percent_of_the_mean_size": 9.4, "mean_absolute_difference_in_changes_between_members_as_percent_of_their_mean_size": 6.8}, "RPBE against r²SCAN+rVV10": {"on_each_member's_sign": {"agree": 18, "disagree": 0, "too_close_to_tell": 2}, "on_each_pair's_order": {"agree": 177, "disagree": 0, "too_close_to_tell": 13}, "mean_difference": -0.0875, "mean_absolute_difference_as_percent_of_the_mean_size": 12.4, "mean_absolute_difference_in_changes_between_members_as_percent_of_their_mean_size": 8.2}}}]}